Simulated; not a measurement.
{"series": "Adsorption of substituted benzenes on hydroxylated α-Al₂O₃(0001), with 15.3 bridging OH per nm²", "what_changes": "the substituent", "about": "These values are gathered from the members' own records, and the series may have further members that aren't given here. A pair of members is compared in the methods that have both. The methods disagree on it if two put it in opposite orders, each by more than any stated margin, and it's otherwise too close to tell if one is within that margin. Signs are counted likewise. A percentage is null where the mean size is within the margin. Agreement between methods doesn't show that they're right.", "quantities": [{"quantity": "adsorption energy, in eV", "methods_and_checks": ["Plane-wave PAW DFT, with one adsorbate in a periodic slab's cell. A learned potential proposed the poses, r²SCAN+rVV10 relaxed the best, and the other functionals took its lowest structure, which they relaxed again on metals and left as it was elsewhere, so another form may be lower in them. Each value is for the lowest structure found in which the adsorbate stays whole, counted from the clean slab and the free adsorbate, and is negative for binding. A member that reacted in every start, or in effect in its lowest structure, is missing. Reactions weren't searched for and no barrier was calculated, so a member with no remark on a lower product may be only metastable too. Members can also differ in their cell, as each one's coverage shows, and unlike surfaces in their slab's thickness and in how fully they're ended."], "members": [{"member": "C6H6", "note": "0.7 per nm²; no bond to the surface; its class is unchecked against measurements", "r²SCAN+rVV10": -0.48, "rev-vdW-DF2": -0.42, "RPBE-D3": -0.53, "HSE06-D3": -0.56, "ωB97M-V": -0.53}, {"member": "toluene", "note": "0.7 per nm²; no bond to the surface; its class is unchecked against measurements", "r²SCAN+rVV10": -0.64, "rev-vdW-DF2": -0.55, "RPBE-D3": -0.67, "HSE06-D3": -0.72, "ωB97M-V": -0.68}, {"member": "PhEt", "note": "0.7 per nm²; no bond to the surface; its class is unchecked against measurements", "r²SCAN+rVV10": -0.68, "rev-vdW-DF2": -0.58, "RPBE-D3": -0.73, "HSE06-D3": -0.76, "ωB97M-V": -0.75}, {"member": "aniline", "note": "0.7 per nm²; hydrogen-bonded; its class is unchecked against measurements", "r²SCAN+rVV10": -0.74, "rev-vdW-DF2": -0.65, "RPBE-D3": -0.74, "HSE06-D3": -0.82, "ωB97M-V": -0.78}, {"member": "phenol", "note": "0.7 per nm²; hydrogen-bonded; its class is unchecked against measurements", "r²SCAN+rVV10": -0.94, "rev-vdW-DF2": -0.86, "RPBE-D3": -0.91, "HSE06-D3": -0.99, "ωB97M-V": -0.93}, {"member": "PhSH", "note": "0.7 per nm²; hydrogen-bonded; its class is unchecked against measurements", "r²SCAN+rVV10": -0.77, "rev-vdW-DF2": -0.7, "RPBE-D3": -0.8, "HSE06-D3": -0.9, "ωB97M-V": -0.82}, {"member": "benzaldehyde", "note": "0.7 per nm²; hydrogen-bonded; its class is unchecked against measurements", "r²SCAN+rVV10": -0.86, "rev-vdW-DF2": -0.75, "RPBE-D3": -0.82, "HSE06-D3": -0.91, "ωB97M-V": -0.88}], "agreement": {"margin": 0.05, "all methods": {"on_each_member's_sign": {"agree": 7, "disagree": 0}, "on_each_pair's_order": {"agree": 16, "disagree": 0, "too_close_to_tell": 5}}, "rev-vdW-DF2 against r²SCAN+rVV10": {"on_each_member's_sign": {"agree": 7, "disagree": 0}, "on_each_pair's_order": {"agree": 18, "disagree": 0, "too_close_to_tell": 3}, "mean_difference": 0.0857, "mean_absolute_difference_as_percent_of_the_mean_size": 11.7, "mean_absolute_difference_in_changes_between_members_as_percent_of_their_mean_size": 11.5}, "RPBE-D3 against r²SCAN+rVV10": {"on_each_member's_sign": {"agree": 7, "disagree": 0}, "on_each_pair's_order": {"agree": 17, "disagree": 0, "too_close_to_tell": 4}, "mean_difference": -0.0129, "mean_absolute_difference_as_percent_of_the_mean_size": 4.5, "mean_absolute_difference_in_changes_between_members_as_percent_of_their_mean_size": 24.1}, "HSE06-D3 against r²SCAN+rVV10": {"on_each_member's_sign": {"agree": 7, "disagree": 0}, "on_each_pair's_order": {"agree": 18, "disagree": 0, "too_close_to_tell": 3}, "mean_difference": -0.0786, "mean_absolute_difference_as_percent_of_the_mean_size": 10.8, "mean_absolute_difference_in_changes_between_members_as_percent_of_their_mean_size": 15.7}, "ωB97M-V against r²SCAN+rVV10": {"on_each_member's_sign": {"agree": 7, "disagree": 0}, "on_each_pair's_order": {"agree": 17, "disagree": 0, "too_close_to_tell": 4}, "mean_difference": -0.0371, "mean_absolute_difference_as_percent_of_the_mean_size": 5.5, "mean_absolute_difference_in_changes_between_members_as_percent_of_their_mean_size": 16.2}}}]}